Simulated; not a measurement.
{"series": "Wet etching by F⁻, with 4 further water molecules: Si–OSi(OH)₃, with OH or F on the centre", "what_changes": "the number of F groups on the centre", "about": "These values are gathered from the members' own records, and the series may have further members that aren't given here. A pair of members is compared in the methods that have both. The methods disagree on it if two put it in opposite orders, each by more than any stated margin, and it's otherwise too close to tell if one is within that margin. Signs are counted likewise. A percentage is null where the mean size is within the margin. Agreement between methods doesn't show that they're right.", "quantities": [{"quantity": "the free-energy barrier at 25 °C, in kJ/mol, as the largest rise from the separate reactants, their complex or an intermediate", "methods_and_checks": ["Each cluster is a free molecule, whose name gives the bond that breaks after a dash, or as atoms 1 and 2 of its SMILES, and one step's rate isn't a film's etch rate. The functionals' values are def2-TZVPD single points by PySCF 2.15.1, in SMD water unless another continuum is named, on B3LYP-D4's structures, which a learned potential proposed, and with B3LYP-D4's vibrations. Any CCSD(T) is Psi4 1.11's DLPNO, with MP2's correction to the basis limit and ωB97M-V's solvation. The separate reactants are the cluster alone, and the etchant with its waters, each at 1 mol/L but for water, which is pure. Every method's barrier is along the path whose top is the lowest found by ωB97M-V, though it may start from a minimum beside that path, and every method's highest free energy is on that same path, which needn't be the lowest by the other methods. These calculations missed their check against measurements. ωB97M-V's barriers are 13 kJ/mol (17%) off on average for molecules in water, and order 49 of 53 clearly different pairs rightly, but its differences are about as far off as the measured ones are large. Against films' etch rates it's 27 kJ/mol (30%) off for Si, Ge and their compounds, and 44 (54%) too low for metals' oxides. It orders only 24 of 35 clear pairs of films rightly, and wrongly makes nitride faster than silica in dilute HF, and Ge slower than Si in H₂O₂."], "members": [{"member": "Si(OH)₂F–OSi(OH)₃", "note": "Associative.", "ωB97M-V": 64.1, "PBE0-D3(BJ)": 65.7, "r²SCAN-D4": 59.3, "LC-ωPBE-D3(BJ)": 75.3, "ωB97M-V in C-PCM": 60.3}, {"member": "SiF₃–OSi(OH)₃", "note": "Associative.", "ωB97M-V": 40.0, "PBE0-D3(BJ)": 44.4, "r²SCAN-D4": 35.5, "LC-ωPBE-D3(BJ)": 37.1, "ωB97M-V in C-PCM": 46.6}], "agreement": {"margin": 4.0, "all methods": {"on_each_member's_sign": {"agree": 2, "disagree": 0}, "on_each_pair's_order": {"agree": 1, "disagree": 0}}, "PBE0-D3(BJ) against ωB97M-V": {"on_each_member's_sign": {"agree": 2, "disagree": 0}, "on_each_pair's_order": {"agree": 1, "disagree": 0}, "mean_difference": 3.0, "mean_absolute_difference_as_percent_of_the_mean_size": 5.8, "mean_absolute_difference_in_changes_between_members_as_percent_of_their_mean_size": 11.6}, "r²SCAN-D4 against ωB97M-V": {"on_each_member's_sign": {"agree": 2, "disagree": 0}, "on_each_pair's_order": {"agree": 1, "disagree": 0}, "mean_difference": -4.65, "mean_absolute_difference_as_percent_of_the_mean_size": 8.9, "mean_absolute_difference_in_changes_between_members_as_percent_of_their_mean_size": 1.2}, "LC-ωPBE-D3(BJ) against ωB97M-V": {"on_each_member's_sign": {"agree": 2, "disagree": 0}, "on_each_pair's_order": {"agree": 1, "disagree": 0}, "mean_difference": 4.15, "mean_absolute_difference_as_percent_of_the_mean_size": 13.5, "mean_absolute_difference_in_changes_between_members_as_percent_of_their_mean_size": 58.5}, "ωB97M-V in C-PCM against ωB97M-V": {"on_each_member's_sign": {"agree": 2, "disagree": 0}, "on_each_pair's_order": {"agree": 1, "disagree": 0}, "mean_difference": 1.4, "mean_absolute_difference_as_percent_of_the_mean_size": 10.0, "mean_absolute_difference_in_changes_between_members_as_percent_of_their_mean_size": 43.2}}}, {"quantity": "the path's highest free energy above the separate reactants at 25 °C, in kJ/mol", "methods_and_checks": ["Each cluster is a free molecule, whose name gives the bond that breaks after a dash, or as atoms 1 and 2 of its SMILES, and one step's rate isn't a film's etch rate. The functionals' values are def2-TZVPD single points by PySCF 2.15.1, in SMD water unless another continuum is named, on B3LYP-D4's structures, which a learned potential proposed, and with B3LYP-D4's vibrations. Any CCSD(T) is Psi4 1.11's DLPNO, with MP2's correction to the basis limit and ωB97M-V's solvation. The separate reactants are the cluster alone, and the etchant with its waters, each at 1 mol/L but for water, which is pure. Every method's barrier is along the path whose top is the lowest found by ωB97M-V, though it may start from a minimum beside that path, and every method's highest free energy is on that same path, which needn't be the lowest by the other methods. These calculations missed their check against measurements. ωB97M-V's barriers are 13 kJ/mol (17%) off on average for molecules in water, and order 49 of 53 clearly different pairs rightly, but its differences are about as far off as the measured ones are large. Against films' etch rates it's 27 kJ/mol (30%) off for Si, Ge and their compounds, and 44 (54%) too low for metals' oxides. It orders only 24 of 35 clear pairs of films rightly, and wrongly makes nitride faster than silica in dilute HF, and Ge slower than Si in H₂O₂."], "members": [{"member": "Si(OH)₂F–OSi(OH)₃", "ωB97M-V": 64.1, "PBE0-D3(BJ)": 60.3, "r²SCAN-D4": 49.4, "LC-ωPBE-D3(BJ)": 75.3, "ωB97M-V in C-PCM": 52.3}, {"member": "SiF₃–OSi(OH)₃", "ωB97M-V": 21.0, "PBE0-D3(BJ)": 21.2, "r²SCAN-D4": 10.1, "LC-ωPBE-D3(BJ)": 28.6, "ωB97M-V in C-PCM": 13.7}], "agreement": {"margin": 4.0, "all methods": {"on_each_member's_sign": {"agree": 2, "disagree": 0}, "on_each_pair's_order": {"agree": 1, "disagree": 0}}, "PBE0-D3(BJ) against ωB97M-V": {"on_each_member's_sign": {"agree": 2, "disagree": 0}, "on_each_pair's_order": {"agree": 1, "disagree": 0}, "mean_difference": -1.8, "mean_absolute_difference_as_percent_of_the_mean_size": 4.7, "mean_absolute_difference_in_changes_between_members_as_percent_of_their_mean_size": 9.3}, "r²SCAN-D4 against ωB97M-V": {"on_each_member's_sign": {"agree": 2, "disagree": 0}, "on_each_pair's_order": {"agree": 1, "disagree": 0}, "mean_difference": -12.8, "mean_absolute_difference_as_percent_of_the_mean_size": 30.1, "mean_absolute_difference_in_changes_between_members_as_percent_of_their_mean_size": 8.8}, "LC-ωPBE-D3(BJ) against ωB97M-V": {"on_each_member's_sign": {"agree": 2, "disagree": 0}, "on_each_pair's_order": {"agree": 1, "disagree": 0}, "mean_difference": 9.4, "mean_absolute_difference_as_percent_of_the_mean_size": 22.1, "mean_absolute_difference_in_changes_between_members_as_percent_of_their_mean_size": 8.4}, "ωB97M-V in C-PCM against ωB97M-V": {"on_each_member's_sign": {"agree": 2, "disagree": 0}, "on_each_pair's_order": {"agree": 1, "disagree": 0}, "mean_difference": -9.55, "mean_absolute_difference_as_percent_of_the_mean_size": 22.4, "mean_absolute_difference_in_changes_between_members_as_percent_of_their_mean_size": 10.4}}}]}